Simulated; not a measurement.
{"material": "I-42d AgAlSe₂(101) on P-4m2 InGaAs₂(100) [zincblende (110)]", "family": "junctions of semiconductors and insulators", "design": {"substrate": "InGaAs2", "film": "AgAlSe2", "fit": 1}, "method": "One abrupt interface between two stoichiometric slabs in vacuum, at 0 K, with the film strained to the substrate. Indices are on the axes of each space group's standard setting. Each crystal was relaxed beforehand in r²SCAN+rVV10 in VASP. The learned potential PET-MAD ranked its faces and endings, and with D3 chose the arrangement, and but for magnetic metals and some other magnets set the film's thinning and inner displacements and each slab's far face, which DFT holds as they are. r²SCAN+rVV10 in our DFT code (PAW, 480 eV, dipole correction) relaxed up to 6 Å on each side of the interface, and the same atoms of each slab alone, for up to three pairs of endings. The values are those of the pair with the highest work of separation less the cost of its two cuts, which is the potential's less what the bare slabs gain in DFT. Band edges are those of the unstrained bulk crystals in HSE06, plus any spin–orbit shift from r²SCAN in VASP, lined up by the atoms' potentials in each slab's middle, and followed to the interface along any field there.", "check_against_measurements": {"summary": "The valence offsets were compared with published measurements on 103 pairs, whatever face was measured, and the conduction offsets on 40, many of them derived from measured gaps. They were 0.91 and 0.93 eV off (root mean square). Half of the valence offsets were within 0.38 eV, but 19 missed by over 1 eV, and the worst by 3.9 eV. Sorted afterwards, those with a face that is said to be made neutral by a partly filled plane, or with a warning of a field, did no better than predicting no change, and those with a gap of over 6 eV were about 1.2 eV off. The work and the dipole are unchecked. About a fifth of the library was added after this comparison: most of its magnets, ordered alloys and semimetals, every crystal of over 24 atoms, and those with Pr, Nd or a noble gas.", "properties": {"valence offset": {"bar": "missed, with a mean error in a change of 0.92 eV, against a bar of 0.35 and 1.76 for predicting no change", "least_change_taken_as_resolved": "0.95 eV"}, "conduction offset": {"bar": "missed, with a mean error in a change of 0.70 eV, against a bar of 0.35 and 1.42 for predicting no change", "least_change_taken_as_resolved": "0.95 eV"}}}, "known_limit": "Our DFT code often warns that a k-mesh, which is shifted off Γ, lacks the crystal's symmetry. For 107 bulk crystals with that warning, the HSE06 gaps were within 0.1 eV of VASP's. Its effect on the slabs is untested.", "warnings": ["Under this face, InGaAs₂'s ordered cell has planes with unlike shares of In and Ga, where a random alloy's are alike. So its bare levels and the values belong to this ordering and ending, and needn't be the alloy's.", "InGaAs₂ is a small ordered cell, which stands for a crystal whose mixed atoms are usually disordered. Its gap and band edges may differ from a random one's by a few tenths of an eV.", "Nothing tests how far the two crystals would react in time, or whether this interface could be grown. Other faces, endings or oxygen contents can give very different values."], "caution": "Some of these results are doubtful; see the notes after them.", "substrate": {"formula": "InGaAs2", "space_group": "P-4m2", "lattice_lengths_A": [4.129, 4.129, 5.929], "face": "(100)", "cells_in_the_ending": 1, "outer_planes_before_relaxing": "InAs, GaAs at 2.1 Å", "on_the_relaxed_bare_face": "each element's outermost atom lies at a depth of 0.0 Å for As, 0.6 Å for In and 2.2 Å for Ga", "hse06_gap_eV": 0.56, "r2scan_rvv10_gap_without_spin_orbit_coupling_eV": 0.33, "spin_orbit_coupling_included": true, "bare_ionisation_energy_eV": 4.94, "bare_electron_affinity_eV": 4.38}, "film": {"formula": "AgAlSe2", "space_group": "I-42d", "lattice_lengths_A": [5.976, 5.976, 10.875], "face": "(101)", "cells_in_the_ending": 1, "outer_planes_before_relaxing": "Ag, Se at 0.7 Å, Ag at 1.3 Å, Se at 2.2 Å", "on_the_relaxed_bare_face": "each element's outermost atom lies at a depth of 0.0 Å for Se, 0.6 Å for Ag and 2.2 Å for Al", "note": "The lattice lengths are the unstrained crystal's, and the bare levels the strained film's.", "hse06_gap_eV": 2.31, "r2scan_rvv10_gap_without_spin_orbit_coupling_eV": 1.78, "spin_orbit_coupling_included": true, "bare_ionisation_energy_eV": 6.16, "bare_electron_affinity_eV": 3.85}, "fit": "2 cells of AgAlSe₂(101) on 3 of InGaAs₂(100), with [010] along [001], in 73.4 Å² and 136 atoms; the film is strained by −0.2% and −0.8% in the plane and +0.6% along its normal", "values": {"valence_offset_eV": -0.93, "conduction_offset_eV": 0.82, "work_of_separation_J_per_m2": 0.54, "shortest_distance_across_A": 2.52, "interface_dipole_eV": 0.29, "alignment": "straddling (type I), with the lower conduction edge in InGaAs₂ and the higher valence edge in InGaAs₂"}, "standard_errors": {"valence_offset_eV": 0.03, "conduction_offset_eV": 0.03, "interface_dipole_eV": 0.09, "shortest_distance_across_A": 0.03}, "definitions": {"valence_offset_eV": "The film's valence edge less the substrate's.", "conduction_offset_eV": "The film's conduction edge less the substrate's.", "work_of_separation_J_per_m2": "The energy to part the interface into two relaxed slabs, with the film still strained.", "shortest_distance_across_A": "The shortest distance between an atom of the substrate and one of the film.", "interface_dipole_eV": "How far joining raises the film's levels against the substrate's, from where a common vacuum level puts them.", "standard_errors": "Rough allowances for tied endings, a field in a slab, charge in r²SCAN's bands or a semimetal's gap on the k-mesh. They aren't statistical, and leave out the method's own error."}, "search": ["the learned potential PET-MAD, with D3's dispersion, relaxed 64 placings of 4 pairs of endings, and has a work of separation of 0.48 J/m² for this one", "InGaAs₂ ends, before relaxing and in one cell of its face, in InAs, GaAs at 2.1 Å", "AgAlSe₂ ends, before relaxing and in one cell of its face, in Ag, Se at 0.7 Å, Ag at 1.3 Å, Se at 2.2 Å", "InGaAs₂'s indices are on its ordered cell's axes, and its (100) is the (110) face of its parent zincblende"], "other_endings": ["in the same DFT with AgAlSe₂ ending in Se, Al at 0.5 Å, Se at 1.1 Å, Al at 1.8 Å, which ranks 0.01 J/m² behind: valence offset −0.98 eV, conduction offset +0.77 eV, dipole +0.46 eV and work of separation 0.54 J/m², with a bare ionisation energy of 6.39 eV for AgAlSe₂ and Se–As nearest across (its joined cell's furthest atom, of In, moved 0.53 Å)", "in the same DFT with InGaAs₂ ending in GaAs, InAs at 2.1 Å and AgAlSe₂ ending in Se, Al at 0.5 Å, Se at 1.1 Å, Al at 1.8 Å, which ranks 0.04 J/m² behind: valence offset −0.96 eV, conduction offset +0.80 eV, dipole +0.25 eV and work of separation 0.50 J/m², with a bare ionisation energy of 5.18 eV for InGaAs₂, a bare ionisation energy of 6.39 eV for AgAlSe₂ and Se–As nearest across (its joined cell's furthest atom, of Se, moved 0.53 Å)", "another pair of endings ties with the first, in this ranking or in the potential's alone, so its values could have come first"], "bonding": "shortest distance across 2.52 Å (Ag–As, the film's atom first); contacts within 1.17 times their covalent radii and 0.7 Å of both atoms' shortest: Ag–As 4.1 per nm² at 2.52–2.54 Å, Se–In 2.7 per nm² at 2.72–2.75 Å", "structure": {"cell_A": [[0.0, 5.929, 0.0], [-12.386, 0.0, 0.0], [0.0, 0.0, 60.48]], "symbols": "Ga As In As Ga As In As Ga As In As Ga As In As Ga As In As Ga As In As Ga As In As Ga As In As Ga As In As Ga As In As Ga As In As Ga As In As Ga As In As Ga As In As Ga As In As Ga As In As Ga As In As Ga As In As Se Al Se Al Se Ag Se Ag Se Al Se Al Se Ag Se Ag Se Al Se Al Se Ag Se Ag Se Al Se Al Se Ag Se Ag Se Al Se Al Se Ag Se Ag Se Al Se Al Se Ag Se Ag Se Al Se Al Se Ag Se Ag Se Al Se Al Se Ag Se Ag", "substrate_atoms": 72, "positions_from_the_learned_potential_A": [[-6.2, 2.57, 8.6], [-8.26, 1.47, 7.83], [-8.26, 0.03, 10.06], [-6.19, 4.35, 10.26], [-6.19, 2.94, 12.3], [-8.26, 1.56, 12.24], [-8.26, 0.0, 14.34], [-6.19, 4.33, 14.34], [-6.19, 2.96, 16.4], [-8.26, 1.6, 16.4], [-8.26, 0.0, 18.46], [-6.19, 4.33, 18.46], [-6.19, 2.96, 20.53], [-8.26, 1.6, 20.53], [-8.26, 0.0, 22.59], [-6.19, 4.33, 22.59], [-6.19, 2.96, 24.66], [-8.26, 1.6, 24.66], [-8.24, 0.04, 26.77], [-6.2, 4.31, 26.75], [-6.22, 3.04, 28.88], [-8.25, 1.64, 28.88], [-8.29, 0.07, 30.97], [-6.23, 4.35, 30.98], [-2.07, 2.57, 8.6], [-4.13, 1.47, 7.83], [-4.13, 0.03, 10.06], [-2.07, 4.35, 10.26], [-2.06, 2.94, 12.3], [-4.13, 1.56, 12.24], [-4.13, 0.0, 14.34], [-2.06, 4.33, 14.34], [-2.06, 2.96, 16.4], [-4.13, 1.6, 16.4], [-4.13, 0.0, 18.46], [-2.06, 4.33, 18.46], [-2.06, 2.96, 20.53], [-4.13, 1.6, 20.53], [-4.13, 0.0, 22.59], [-2.06, 4.33, 22.59], [-2.06, 2.96, 24.66], [-4.13, 1.6, 24.66], [-4.19, 0.04, 26.77], [-2.1, 4.37, 26.64], [-2.11, 2.91, 28.58], [-4.16, 1.57, 28.91], [-4.03, 5.64, 30.81], [-2.02, 4.05, 30.68], [-10.33, 2.57, 8.6], [-0.0, 1.47, 7.83], [-12.39, 0.03, 10.06], [-10.32, 4.35, 10.26], [-10.32, 2.94, 12.3], [-12.38, 1.56, 12.24], [0.0, 0.0, 14.34], [-10.32, 4.33, 14.34], [-10.32, 2.96, 16.4], [0.0, 1.6, 16.4], [0.0, 0.0, 18.46], [-10.32, 4.33, 18.46], [-10.32, 2.96, 20.53], [0.0, 1.6, 20.53], [0.0, 0.0, 22.59], [-10.32, 4.33, 22.59], [-10.32, 2.96, 24.66], [0.0, 1.6, 24.66], [-12.35, 5.89, 26.68], [-10.28, 4.33, 26.71], [-10.28, 3.02, 28.81], [-12.38, 1.67, 28.68], [-0.06, 5.67, 30.33], [-10.35, 4.38, 30.88], [-10.6, 5.8, 52.65], [-8.88, 0.9, 51.54], [-6.77, 5.86, 51.82], [-5.0, 1.3, 50.98], [-9.25, 2.89, 50.38], [-7.16, 4.42, 49.67], [-5.45, 2.53, 48.95], [-9.72, 1.28, 48.36], [-7.72, 5.72, 47.44], [-5.91, 1.27, 46.99], [-10.19, 2.96, 46.33], [-8.29, 4.24, 45.66], [-6.48, 2.75, 45.2], [-10.67, 1.28, 44.34], [-8.77, 5.5, 43.69], [-6.85, 1.27, 43.04], [-11.04, 2.75, 42.18], [-9.23, 4.24, 41.72], [-7.32, 2.96, 41.06], [-5.42, 4.24, 40.39], [-9.8, 5.71, 39.93], [-7.8, 1.28, 39.07], [-5.9, 5.5, 38.42], [-10.22, 4.32, 37.7], [-8.28, 2.63, 36.9], [-6.45, 4.13, 36.56], [-10.86, 5.81, 35.61], [-8.86, 1.05, 35.14], [-7.1, 5.43, 34.73], [-11.29, 3.33, 32.98], [-8.95, 1.85, 32.93], [-6.72, 3.15, 33.17], [-4.41, 2.84, 52.65], [-2.68, 3.86, 51.54], [-0.57, 2.9, 51.82], [-11.19, 4.26, 50.98], [-3.05, 5.86, 50.38], [-0.97, 1.46, 49.67], [-11.64, 5.49, 48.95], [-3.53, 4.24, 48.36], [-1.53, 2.75, 47.44], [-12.1, 4.24, 46.99], [-4.0, 5.92, 46.33], [-2.1, 1.27, 45.66], [-0.29, 5.71, 45.2], [-4.48, 4.25, 44.34], [-2.57, 2.54, 43.69], [-0.66, 4.24, 43.04], [-4.85, 5.72, 42.18], [-3.03, 1.27, 41.72], [-1.13, 5.92, 41.06], [-11.61, 1.27, 40.39], [-3.61, 2.75, 39.93], [-1.61, 4.25, 39.07], [-12.09, 2.54, 38.42], [-4.12, 1.43, 37.68], [-2.06, 5.84, 37.01], [-0.18, 1.28, 36.47], [-4.44, 3.16, 35.69], [-2.51, 4.54, 35.08], [-0.64, 3.02, 34.84], [-5.1, 1.03, 34.44], [-2.95, 0.16, 33.3], [-1.73, 2.36, 32.51]], "relaxed_positions_A": [[-6.2, 2.57, 8.6], [-8.26, 1.47, 7.83], [-8.26, 0.03, 10.06], [-6.19, 4.35, 10.26], [-6.19, 2.94, 12.3], [-8.26, 1.56, 12.24], [-8.26, 0.0, 14.34], [-6.19, 4.33, 14.34], [-6.19, 2.96, 16.4], [-8.26, 1.6, 16.4], [-8.26, 0.0, 18.46], [-6.19, 4.33, 18.46], [-6.19, 2.96, 20.53], [-8.26, 1.6, 20.53], [-8.26, 0.0, 22.59], [-6.19, 4.33, 22.59], [-6.19, 2.96, 24.66], [-8.26, 1.6, 24.66], [-8.24, 0.04, 26.78], [-6.2, 4.31, 26.74], [-6.21, 3.04, 28.88], [-8.26, 1.63, 28.88], [-8.3, 0.05, 30.98], [-6.23, 4.33, 30.98], [-2.07, 2.57, 8.6], [-4.13, 1.47, 7.83], [-4.13, 0.03, 10.06], [-2.07, 4.35, 10.26], [-2.06, 2.94, 12.3], [-4.13, 1.56, 12.24], [-4.13, 0.0, 14.34], [-2.06, 4.33, 14.34], [-2.06, 2.96, 16.4], [-4.13, 1.6, 16.4], [-4.13, 0.0, 18.46], [-2.06, 4.33, 18.46], [-2.06, 2.96, 20.53], [-4.13, 1.6, 20.53], [-4.13, 0.0, 22.59], [-2.06, 4.33, 22.59], [-2.06, 2.96, 24.66], [-4.13, 1.6, 24.66], [-4.19, 0.04, 26.77], [-2.11, 4.38, 26.64], [-2.11, 2.92, 28.57], [-4.16, 1.58, 28.91], [-4.03, 5.64, 30.82], [-2.01, 4.04, 30.67], [-10.33, 2.57, 8.6], [-0.0, 1.47, 7.83], [-12.39, 0.03, 10.06], [-10.32, 4.35, 10.26], [-10.32, 2.94, 12.3], [-12.38, 1.56, 12.24], [0.0, 0.0, 14.34], [-10.32, 4.33, 14.34], [-10.32, 2.96, 16.4], [0.0, 1.6, 16.4], [0.0, 0.0, 18.46], [-10.32, 4.33, 18.46], [-10.32, 2.96, 20.53], [0.0, 1.6, 20.53], [0.0, 0.0, 22.59], [-10.32, 4.33, 22.59], [-10.32, 2.96, 24.66], [0.0, 1.6, 24.66], [-12.35, 5.89, 26.68], [-10.28, 4.33, 26.71], [-10.29, 3.04, 28.82], [-12.38, 1.68, 28.67], [-0.1, 5.73, 30.39], [-10.38, 4.39, 30.87], [-10.59, 5.8, 52.66], [-8.86, 0.89, 51.54], [-6.75, 5.85, 51.83], [-4.98, 1.29, 50.99], [-9.23, 2.89, 50.39], [-7.15, 4.41, 49.67], [-5.43, 2.52, 48.96], [-9.71, 1.27, 48.37], [-7.7, 5.71, 47.45], [-5.89, 1.27, 46.99], [-10.18, 2.95, 46.33], [-8.28, 4.23, 45.67], [-6.47, 2.74, 45.21], [-10.66, 1.28, 44.35], [-8.75, 5.49, 43.7], [-6.84, 1.27, 43.05], [-11.02, 2.75, 42.18], [-9.21, 4.23, 41.72], [-7.31, 2.95, 41.07], [-5.4, 4.23, 40.4], [-9.79, 5.71, 39.94], [-7.79, 1.28, 39.08], [-5.88, 5.49, 38.43], [-10.24, 4.34, 37.69], [-8.28, 2.63, 36.9], [-6.44, 4.13, 36.56], [-10.85, 5.82, 35.6], [-8.84, 1.07, 35.14], [-7.11, 5.42, 34.72], [-11.28, 3.28, 32.97], [-8.93, 1.86, 32.92], [-6.67, 3.14, 33.17], [-4.39, 2.83, 52.66], [-2.67, 3.85, 51.54], [-0.56, 2.89, 51.83], [-11.17, 4.25, 50.99], [-3.04, 5.85, 50.39], [-0.96, 1.45, 49.67], [-11.63, 5.48, 48.96], [-3.51, 4.23, 48.37], [-1.51, 2.75, 47.45], [-12.09, 4.23, 46.99], [-3.99, 5.92, 46.33], [-2.08, 1.26, 45.67], [-0.27, 5.71, 45.21], [-4.47, 4.24, 44.35], [-2.56, 2.53, 43.7], [-0.65, 4.23, 43.05], [-4.83, 5.71, 42.18], [-3.02, 1.27, 41.72], [-1.11, 5.92, 41.07], [-11.6, 1.26, 40.4], [-3.59, 2.74, 39.94], [-1.59, 4.24, 39.08], [-12.07, 2.53, 38.43], [-4.11, 1.44, 37.67], [-2.05, 5.83, 37.02], [-0.18, 1.28, 36.46], [-4.44, 3.16, 35.68], [-2.51, 4.54, 35.08], [-0.64, 3.02, 34.84], [-5.12, 1.02, 34.46], [-2.97, 0.18, 33.31], [-1.69, 2.33, 32.48]], "largest_force_eV_per_A": 0.028}, "notes_on_the_results": {"warnings": ["The joined cell has rearranged, moving an atom of Ag in AgAlSe₂ by 1.4 Å, and another search could end elsewhere."]}, "run_times": ["structure search with the learned potential PET-MAD and D3 (136 atoms): 294 s on 16 vCPUs (AMD EPYC).", "r²SCAN+rVV10 potentials and edges of a bulk crystal in our DFT code, 2 runs (4 to 8 atoms): 6 s each on 16 vCPUs (AMD EPYC).", "HSE06 band edges of a bulk crystal in our DFT code, 2 runs (4 to 8 atoms): 7 to 9 s each on 16 vCPUs (AMD EPYC).", "r²SCAN+rVV10 relaxation of a slab in our DFT code, 7 runs (64 to 136 atoms): 52 to 925 s each on 16 vCPUs (AMD EPYC, Intel Xeon).", "r²SCAN+rVV10 single point of a slab in our DFT code, 7 runs (64 to 136 atoms): 41 to 299 s each on 16 vCPUs (AMD EPYC, Intel Xeon)."]}